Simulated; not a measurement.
{"material": "P-31m CdAs₂O₆(10-10) on Fm-3m PbPo(100)", "family": "junctions of semiconductors and insulators", "design": {"substrate": "PbPo", "film": "CdAs2O6", "fit": 1}, "method": "One abrupt interface between two stoichiometric slabs in vacuum, at 0 K, with the film strained to the substrate. Indices are on the axes of each space group's standard setting. Each crystal was relaxed beforehand in r²SCAN+rVV10 in VASP. The learned potential PET-MAD ranked its faces and endings, and with D3 chose the arrangement, and but for magnetic metals and some other magnets set the film's thinning and inner displacements and each slab's far face, which DFT holds as they are. r²SCAN+rVV10 in our DFT code (PAW, 480 eV, dipole correction) relaxed up to 6 Å on each side of the interface, and the same atoms of each slab alone, for up to three pairs of endings. The values are those of the pair with the highest work of separation less the cost of its two cuts, which is the potential's less what the bare slabs gain in DFT. Band edges are those of the unstrained bulk crystals in HSE06, plus any spin–orbit shift, lined up by the atoms' potentials in each slab's middle, and followed to the interface along any field there. The spin–orbit shifts of PbPo are HSE06's own, on that build. They're how far the whole zone's edges move, against the mean potential, when the coupling is turned on. The spin–orbit shifts of CdAs₂O₆ are from r²SCAN in VASP.", "check_against_measurements": {"summary": "The valence offsets were compared with published measurements on 103 pairs, whatever face was measured, and the conduction offsets on 40, many of them derived from measured gaps. They were 0.91 and 0.93 eV off (root mean square). Half of the valence offsets were within 0.38 eV, but 19 missed by over 1 eV, and the worst by 3.9 eV. Sorted afterwards, those with a face that is said to be made neutral by a partly filled plane, or with a warning of a field, did no better than predicting no change, and those with a gap of over 6 eV were about 1.2 eV off. The work and the dipole are unchecked. About a fifth of the library was added after this comparison: most of its magnets, ordered alloys and semimetals, every crystal of over 24 atoms, and those with Pr, Nd or a noble gas.", "properties": {"valence offset": {"bar": "missed, with a mean error in a change of 0.92 eV, against a bar of 0.35 and 1.76 for predicting no change", "least_change_taken_as_resolved": "0.95 eV"}, "conduction offset": {"bar": "missed, with a mean error in a change of 0.70 eV, against a bar of 0.35 and 1.42 for predicting no change", "least_change_taken_as_resolved": "0.95 eV"}}}, "known_limit": "Our DFT code often warns that a k-mesh, which is shifted off Γ, lacks the crystal's symmetry. For 107 bulk crystals with that warning, the HSE06 gaps were within 0.1 eV of VASP's. Its effect on the slabs is untested.", "warnings": ["Nothing tests how far the two crystals would react in time, or whether this interface could be grown. Other faces, endings or oxygen contents can give very different values."], "caution": "Some of these results are doubtful; see the notes after them.", "substrate": {"formula": "PbPo", "space_group": "Fm-3m", "lattice_lengths_A": [6.634, 6.634, 6.634], "face": "(100)", "cells_in_the_ending": 1, "outer_planes_before_relaxing": "PbPo, PbPo at 3.3 Å", "on_the_relaxed_bare_face": "each element's outermost atom lies at a depth of 0.0 Å for Po and 0.3 Å for Pb", "hse06_gap_eV": null, "r2scan_rvv10_gap_without_spin_orbit_coupling_eV": 0.58, "spin_orbit_coupling_included": true, "bare_ionisation_energy_eV": null, "bare_electron_affinity_eV": null}, "film": {"formula": "CdAs2O6", "space_group": "P-31m", "lattice_lengths_A": [4.844, 4.844, 4.877], "face": "(10-10)", "cells_in_the_ending": 1, "outer_planes_before_relaxing": "AsO₂, CdO₂ at 1.6 Å, AsO₂ at 3.1 Å", "on_the_relaxed_bare_face": "each element's outermost atom lies at a depth of 0.0 Å for O, 0.6 Å for As and 1.6 Å for Cd", "note": "The lattice lengths are the unstrained crystal's, and the bare levels the strained film's.", "hse06_gap_eV": 4.2, "r2scan_rvv10_gap_without_spin_orbit_coupling_eV": 3.05, "spin_orbit_coupling_included": true, "bare_ionisation_energy_eV": 9.87, "bare_electron_affinity_eV": 5.67}, "fit": "1 cell of CdAs₂O₆(10-10) on 1 of PbPo(100), with [0001] along [011], in 22.0 Å² and 59 atoms; the film is strained by −3.2% and −3.8% in the plane and +2.5% along its normal", "values": {"valence_offset_eV": null, "conduction_offset_eV": null, "work_of_separation_J_per_m2": 0.37, "shortest_distance_across_A": 3.13, "interface_dipole_eV": null, "alignment": null}, "standard_errors": {"valence_offset_eV": null, "conduction_offset_eV": null, "interface_dipole_eV": null}, "definitions": {"valence_offset_eV": "The film's valence edge less the substrate's.", "conduction_offset_eV": "The film's conduction edge less the substrate's.", "work_of_separation_J_per_m2": "The energy to part the interface into two relaxed slabs, with the film still strained.", "shortest_distance_across_A": "The shortest distance between an atom of the substrate and one of the film.", "interface_dipole_eV": "How far joining raises the film's levels against the substrate's, from where a common vacuum level puts them.", "standard_errors": "Rough allowances for tied endings, a field in a slab, charge in r²SCAN's bands or a semimetal's gap on the k-mesh. They aren't statistical, and leave out the method's own error."}, "search": ["the learned potential PET-MAD, with D3's dispersion, relaxed 32 placings, and has a work of separation of 0.75 J/m² for this one", "PbPo ends, before relaxing and in one cell of its face, in PbPo, PbPo at 3.3 Å", "CdAs₂O₆ ends, before relaxing and in one cell of its face, in AsO₂, CdO₂ at 1.6 Å, AsO₂ at 3.1 Å"], "other_endings": [], "bonding": "shortest distance across 3.13 Å (O–Pb, the film's atom first); contacts within 1.17 times their covalent radii and 0.7 Å of both atoms' shortest: none", "structure": {"cell_A": [[4.691, 0.0, 0.0], [0.0, 4.691, 0.0], [0.0, 0.0, 57.6]], "symbols": "Pb Po Pb Po Pb Po Pb Po Pb Po Pb Po Pb Po O O As Cd O O As O O O O As Cd O O As O O O O As Cd O O As O O O O As Cd O O As O O O O As Cd O O As O O", "substrate_atoms": 14, "positions_from_the_learned_potential_A": [[4.67, 0.02, 7.12], [2.33, 2.36, 6.91], [2.34, 2.35, 10.1], [4.68, 0.01, 10.21], [0.0, 0.0, 13.58], [2.35, 2.35, 13.58], [2.35, 2.35, 16.89], [0.0, 0.0, 16.89], [0.0, 0.0, 20.21], [2.35, 2.35, 20.21], [2.38, 2.92, 23.52], [0.04, 0.43, 23.57], [0.0, 4.52, 27.1], [2.38, 2.5, 26.57], [3.31, 1.22, 50.69], [0.56, 3.53, 50.68], [4.28, 2.38, 50.04], [1.93, 0.03, 49.1], [0.57, 1.7, 48.71], [3.29, 3.06, 48.71], [4.27, 2.38, 47.29], [0.61, 3.84, 47.15], [3.24, 0.91, 47.15], [3.26, 3.25, 46.06], [0.6, 1.5, 46.06], [4.27, 0.03, 45.89], [1.93, 2.38, 44.47], [0.58, 4.12, 44.47], [3.27, 0.63, 44.47], [4.27, 0.03, 43.06], [0.6, 1.5, 42.84], [3.25, 3.25, 42.84], [3.25, 0.91, 41.8], [0.6, 3.85, 41.8], [4.27, 2.38, 41.59], [1.93, 0.03, 40.17], [0.58, 1.78, 40.17], [3.27, 2.97, 40.17], [4.27, 2.38, 38.76], [0.6, 3.85, 38.54], [3.25, 0.91, 38.54], [3.25, 3.25, 37.5], [0.6, 1.5, 37.5], [4.27, 0.03, 37.29], [1.93, 2.38, 35.87], [0.58, 4.12, 35.87], [3.27, 0.63, 35.87], [4.27, 0.03, 34.49], [0.61, 1.5, 34.23], [3.24, 3.26, 34.25], [3.23, 0.91, 33.21], [0.57, 3.85, 33.14], [4.25, 2.37, 33.05], [1.93, 0.07, 31.54], [0.5, 1.71, 31.56], [3.19, 2.99, 31.61], [4.08, 2.23, 30.28], [0.26, 3.29, 29.37], [3.13, 0.97, 29.76]], "relaxed_positions_A": [[4.67, 0.02, 7.12], [2.33, 2.36, 6.91], [2.34, 2.35, 10.1], [4.68, 0.01, 10.21], [0.0, 0.0, 13.58], [2.35, 2.35, 13.58], [2.35, 2.35, 16.89], [0.0, 0.0, 16.89], [0.0, 0.0, 20.21], [2.35, 2.35, 20.21], [2.4, 2.6, 23.62], [0.04, 0.21, 23.55], [-0.05, 4.69, 26.74], [2.32, 2.51, 26.78], [3.24, 1.16, 50.65], [0.5, 3.47, 50.64], [4.21, 2.32, 50.0], [1.86, -0.03, 49.06], [0.51, 1.64, 48.67], [3.22, 3.0, 48.67], [4.21, 2.31, 47.25], [0.54, 3.78, 47.11], [3.18, 0.85, 47.11], [3.19, 3.19, 46.02], [0.53, 1.44, 46.02], [4.21, -0.03, 45.85], [1.86, 2.32, 44.43], [0.52, 4.06, 44.43], [3.2, 0.57, 44.43], [4.21, -0.03, 43.02], [0.54, 1.44, 42.8], [3.19, 3.19, 42.8], [3.19, 0.85, 41.76], [0.53, 3.79, 41.76], [4.21, 2.32, 41.55], [1.86, -0.03, 40.13], [0.52, 1.72, 40.13], [3.2, 2.91, 40.13], [4.21, 2.32, 38.72], [0.54, 3.79, 38.5], [3.19, 0.85, 38.5], [3.19, 3.19, 37.46], [0.53, 1.44, 37.46], [4.21, -0.03, 37.25], [1.86, 2.32, 35.83], [0.52, 4.06, 35.83], [3.2, 0.57, 35.83], [4.2, -0.03, 34.41], [0.53, 1.44, 34.23], [3.19, 3.19, 34.23], [3.18, 0.85, 33.15], [0.54, 3.78, 33.14], [4.21, 2.31, 33.01], [1.83, -0.05, 31.22], [0.51, 1.66, 31.57], [3.21, 2.97, 31.57], [4.18, 2.29, 30.24], [0.46, 3.45, 29.57], [3.27, 1.04, 29.65]], "largest_force_eV_per_A": 0.044}, "notes_on_the_results": {"warnings": ["Over the whole zone, and with spin–orbit coupling, HSE06 leaves PbPo next to no gap, so it has no band edges to line up.", "The slab of CdAs₂O₆ carries a field. The values are less sure for that.", "In the slab of CdAs₂O₆, the elements' potentials have shifted from the bulk's by amounts that differ by 0.31 eV, and their mean places its edges."], "why_null": "Values of hse06_gap_eV, bare_ionisation_energy_eV, bare_electron_affinity_eV, valence_offset_eV, conduction_offset_eV, alignment and interface_dipole_eV that aren't known to be sound are left out."}, "run_times": ["structure search with the learned potential PET-MAD and D3 (59 atoms): 257 s on 16 vCPUs (AMD EPYC).", "r²SCAN+rVV10 potentials and edges of a bulk crystal in our DFT code (2 atoms): 4 s on 16 vCPUs (AMD EPYC).", "HSE06 band edges of a bulk crystal in our DFT code (2 atoms): 16 s on 16 vCPUs (AMD EPYC).", "r²SCAN+rVV10 potentials and edges of a bulk crystal in our DFT code (9 atoms): 6 s on 16 vCPUs (AMD EPYC).", "HSE06 band edges of a bulk crystal in our DFT code (9 atoms): 12 s on 16 vCPUs (AMD EPYC).", "r²SCAN+rVV10 relaxation of a slab in our DFT code, 2 runs (14 to 59 atoms): 114 to 1,891 s each on 16 vCPUs (Intel Xeon).", "r²SCAN+rVV10 single point of a slab in our DFT code, 2 runs (14 to 59 atoms): 47 to 327 s each on 16 vCPUs (Intel Xeon).", "r²SCAN+rVV10 relaxation of a slab in our DFT code (45 atoms): 60 s on 16 vCPUs (Intel Xeon).", "r²SCAN+rVV10 single point of a slab in our DFT code (45 atoms): 54 s on 16 vCPUs (Intel Xeon).", "HSE06 band edges of PbPo, at listed points and over the zone, in our DFT code (2 atoms): 11 s on 16 vCPUs (AMD EPYC).", "HSE06 band edges of PbPo over the zone, without and with spin–orbit coupling, each started from r²SCAN, in our DFT code (2 atoms): 124 s on 16 vCPUs (Intel Xeon).", "HSE06 band edges of CdAs₂O₆, at listed points and over the zone, in our DFT code (9 atoms): 9 s on 16 vCPUs (AMD EPYC)."]}